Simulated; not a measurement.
{"material": "F-43m CdSe(100) on Pnma Sb₂Se₃(100)", "family": "junctions of semiconductors and insulators", "design": {"substrate": "Sb2Se3", "film": "CdSe F-43m", "fit": 1}, "method": "One abrupt interface between two stoichiometric slabs in vacuum, at 0 K, with the film strained to the substrate. Indices are on the axes of each space group's standard setting. Each crystal was relaxed beforehand in r²SCAN+rVV10 in VASP. The learned potential PET-MAD ranked its faces and endings, and with D3 chose the arrangement, and but for magnetic metals and some other magnets set the film's thinning and inner displacements and each slab's far face, which DFT holds as they are. r²SCAN+rVV10 in our DFT code (PAW, 480 eV, dipole correction) relaxed up to 6 Å on each side of the interface, and the same atoms of each slab alone, for up to three pairs of endings. The values are those of the pair with the highest work of separation less the cost of its two cuts, which is the potential's less what the bare slabs gain in DFT. Band edges are those of the unstrained bulk crystals in HSE06, plus any spin–orbit shift from r²SCAN in VASP, lined up by the atoms' potentials in each slab's middle, and followed to the interface along any field there.", "check_against_measurements": {"summary": "The valence offsets were compared with published measurements on 103 pairs, whatever face was measured, and the conduction offsets on 40, many of them derived from measured gaps. They were 0.91 and 0.93 eV off (root mean square). Half of the valence offsets were within 0.38 eV, but 19 missed by over 1 eV, and the worst by 3.9 eV. Sorted afterwards, those with a face that is said to be made neutral by a partly filled plane, or with a warning of a field, did no better than predicting no change, and those with a gap of over 6 eV were about 1.2 eV off. The work and the dipole are unchecked. About a fifth of the library was added after this comparison: most of its magnets, ordered alloys and semimetals, every crystal of over 24 atoms, and those with Pr, Nd or a noble gas.", "properties": {"valence offset": {"bar": "missed, with a mean error in a change of 0.92 eV, against a bar of 0.35 and 1.76 for predicting no change", "least_change_taken_as_resolved": "0.95 eV"}, "conduction offset": {"bar": "missed, with a mean error in a change of 0.70 eV, against a bar of 0.35 and 1.42 for predicting no change", "least_change_taken_as_resolved": "0.95 eV"}}}, "known_limit": "Our DFT code often warns that a k-mesh, which is shifted off Γ, lacks the crystal's symmetry. For 107 bulk crystals with that warning, the HSE06 gaps were within 0.1 eV of VASP's. Its effect on the slabs is untested.", "warnings": ["Nothing tests how far the two crystals would react in time, or whether this interface could be grown. Other faces, endings or oxygen contents can give very different values."], "caution": "Some of these results are doubtful; see the notes after them.", "substrate": {"formula": "Sb2Se3", "space_group": "Pnma", "lattice_lengths_A": [11.993, 3.991, 11.636], "face": "(100)", "cells_in_the_ending": 1, "outer_planes_before_relaxing": "Se, SbSe at 0.9 Å, SbSe at 2.0 Å, SbSe at 3.0 Å", "on_the_relaxed_bare_face": "each element's outermost atom lies at a depth of 0.0 Å for Se and 0.9 Å for Sb", "hse06_gap_eV": 1.34, "r2scan_rvv10_gap_without_spin_orbit_coupling_eV": 1.12, "spin_orbit_coupling_included": true, "bare_ionisation_energy_eV": 5.47, "bare_electron_affinity_eV": 4.13}, "film": {"formula": "CdSe", "space_group": "F-43m", "lattice_lengths_A": [6.111, 6.111, 6.111], "face": "(100)", "cells_in_the_ending": 2, "outer_planes_before_relaxing": "Cd, Se₂ at 1.5 Å", "on_the_relaxed_bare_face": "each element's outermost atom lies at a depth of 0.0 Å for Cd and 0.2 Å for Se", "note": "The lattice lengths are the unstrained crystal's, and the bare levels the strained film's.", "hse06_gap_eV": 1.39, "r2scan_rvv10_gap_without_spin_orbit_coupling_eV": 1.01, "spin_orbit_coupling_included": true, "bare_ionisation_energy_eV": 5.7, "bare_electron_affinity_eV": 4.31}, "fit": "8 cells of CdSe(100) on 3 of Sb₂Se₃(100), with [001] along [001], in 139.3 Å² and 248 atoms; the film is strained by −2.0% and −4.8% in the plane and +4.9% along its normal", "values": {"valence_offset_eV": 0.26, "conduction_offset_eV": 0.31, "work_of_separation_J_per_m2": 0.27, "shortest_distance_across_A": 2.87, "interface_dipole_eV": 0.48, "alignment": "staggered (type II), with the lower conduction edge in Sb₂Se₃ and the higher valence edge in CdSe"}, "standard_errors": {}, "definitions": {"valence_offset_eV": "The film's valence edge less the substrate's.", "conduction_offset_eV": "The film's conduction edge less the substrate's.", "work_of_separation_J_per_m2": "The energy to part the interface into two relaxed slabs, with the film still strained.", "shortest_distance_across_A": "The shortest distance between an atom of the substrate and one of the film.", "interface_dipole_eV": "How far joining raises the film's levels against the substrate's, from where a common vacuum level puts them."}, "search": ["the learned potential PET-MAD, with D3's dispersion, relaxed 32 placings of 2 pairs of endings, and has a work of separation of 0.28 J/m² for this one", "Sb₂Se₃ ends, before relaxing and in one cell of its face, in Se, SbSe at 0.9 Å, SbSe at 2.0 Å, SbSe at 3.0 Å", "CdSe(100) is made neutral by a partly filled outer plane, and ends, before relaxing and in 2 cells of its face, in Cd, Se₂ at 1.5 Å"], "other_endings": ["in the same DFT with CdSe ending in Se, Cd₂ at 1.5 Å, which ranks 0.24 J/m² behind: valence offset −0.22 eV, conduction offset −0.17 eV, dipole +0.07 eV and work of separation 0.32 J/m², with a bare ionisation energy of 5.76 eV for CdSe and Cd–Se nearest across (its joined cell's furthest atom, of Se, moved 1.95 Å; less sure, for a rearranged joined cell and a rearranged bare slab)"], "bonding": "shortest distance across 2.87 Å (Cd–Se, the film's atom first); contacts within 1.17 times their covalent radii and 0.7 Å of both atoms' shortest: Cd–Se 2.2 per nm² at 2.87–2.97 Å", "structure": {"cell_A": [[0.0, 11.636, 0.0], [-11.974, 0.0, 0.0], [0.0, 0.0, 64.0]], "symbols": "Se Sb Se Se Sb Sb Se Se Sb Se Se Sb Se Se Sb Sb Se Se Sb Se Se Sb Se Se Sb Sb Se Se Sb Se Se Sb Se Se Sb Sb Se Se Sb Se Se Sb Se Se Sb Sb Se Se Sb Se Se Sb Se Se Sb Sb Se Se Sb Se Se Sb Se Se Sb Sb Se Se Sb Se Se Sb Se Se Sb Sb Se Se Sb Se Se Sb Se Se Sb Sb Se Se Sb Se Se Sb Se Se Sb Sb Se Se Sb Se Se Sb Se Se Sb Sb Se Se Sb Se Se Sb Se Se Sb Sb Se Se Sb Se Cd Se Se Cd Cd Se Se Cd Cd Se Se Cd Cd Se Se Cd Cd Se Se Cd Cd Se Se Cd Cd Se Se Cd Cd Se Se Cd Cd Se Se Cd Cd Se Se Cd Cd Se Se Cd Cd Se Se Cd Cd Se Se Cd Cd Se Se Cd Cd Se Se Cd Cd Se Se Cd Cd Se Se Cd Cd Se Se Cd Cd Se Se Cd Cd Se Se Cd Cd Se Se Cd Cd Se Se Cd Cd Se Se Cd Cd Se Se Cd Cd Se Se Cd Cd Se Se Cd Cd Se Se Cd Cd Se Se Cd Cd Se Se Cd Cd Se Se Cd Cd Se Se Cd Cd Se Se Cd", "substrate_atoms": 120, "positions_from_the_learned_potential_A": [[-6.99, 2.22, 7.75], [-5.0, 0.53, 8.63], [-5.0, 5.28, 8.57], [-6.99, 10.08, 9.75], [-6.99, 4.04, 9.81], [-4.99, 7.88, 10.73], [-4.99, 1.49, 11.0], [-6.99, 6.42, 11.83], [-6.99, 11.21, 12.08], [-4.99, 9.39, 12.9], [-6.99, 3.57, 13.86], [-4.99, 5.38, 14.64], [-4.99, 0.63, 14.85], [-6.99, 7.3, 15.74], [-6.99, 2.0, 16.02], [-4.99, 9.64, 16.74], [-4.99, 4.33, 17.02], [-6.99, 11.0, 17.91], [-6.99, 6.26, 18.12], [-4.99, 8.07, 18.9], [-6.99, 2.25, 19.85], [-4.99, 0.44, 20.63], [-4.99, 5.18, 20.84], [-6.99, 10.15, 21.73], [-6.99, 3.82, 22.01], [-4.99, 7.81, 22.73], [-4.99, 1.49, 23.01], [-6.99, 6.45, 23.9], [-6.99, 11.2, 24.12], [-4.99, 9.39, 24.9], [-6.94, 3.6, 25.88], [-4.88, 5.42, 26.64], [-4.94, 0.72, 26.84], [-6.9, 7.33, 27.8], [-6.93, 2.06, 28.03], [-4.9, 9.94, 28.62], [-4.93, 4.33, 29.03], [-6.8, 11.04, 30.1], [-6.85, 6.23, 30.14], [-4.79, 8.08, 30.66], [-3.0, 2.22, 7.75], [-1.01, 0.53, 8.63], [-1.0, 5.28, 8.57], [-2.99, 10.08, 9.75], [-3.0, 4.04, 9.81], [-1.0, 7.88, 10.73], [-1.0, 1.49, 11.0], [-3.0, 6.42, 11.83], [-3.0, 11.21, 12.08], [-1.0, 9.39, 12.9], [-2.99, 3.57, 13.86], [-1.0, 5.38, 14.64], [-1.0, 0.63, 14.85], [-2.99, 7.3, 15.74], [-2.99, 2.0, 16.02], [-1.0, 9.64, 16.74], [-1.0, 4.33, 17.02], [-2.99, 11.0, 17.91], [-2.99, 6.26, 18.12], [-1.0, 8.07, 18.9], [-2.99, 2.25, 19.85], [-1.0, 0.44, 20.63], [-1.0, 5.18, 20.84], [-2.99, 10.15, 21.73], [-2.99, 3.82, 22.01], [-1.0, 7.81, 22.73], [-1.0, 1.49, 23.01], [-2.99, 6.45, 23.9], [-2.99, 11.2, 24.12], [-1.0, 9.39, 24.9], [-2.92, 3.62, 25.84], [-0.9, 5.46, 26.64], [-0.88, 0.72, 26.86], [-2.87, 7.29, 27.61], [-2.88, 2.07, 28.01], [-0.92, 9.8, 28.78], [-0.88, 4.29, 28.97], [-2.94, 11.13, 29.93], [-2.86, 6.31, 30.03], [-1.01, 8.13, 30.84], [-10.98, 2.22, 7.75], [-8.99, 0.53, 8.63], [-8.99, 5.28, 8.57], [-10.98, 10.08, 9.75], [-10.98, 4.04, 9.81], [-8.99, 7.88, 10.73], [-8.98, 1.49, 11.0], [-10.98, 6.42, 11.83], [-10.98, 11.21, 12.08], [-8.98, 9.39, 12.9], [-10.98, 3.57, 13.86], [-8.98, 5.38, 14.64], [-8.98, 0.63, 14.85], [-10.98, 7.3, 15.74], [-10.98, 2.0, 16.02], [-8.98, 9.64, 16.74], [-8.98, 4.33, 17.02], [-10.98, 11.0, 17.91], [-10.98, 6.26, 18.12], [-8.98, 8.07, 18.9], [-10.98, 2.25, 19.85], [-8.98, 0.44, 20.63], [-8.98, 5.18, 20.84], [-10.98, 10.15, 21.73], [-10.98, 3.82, 22.01], [-8.98, 7.81, 22.73], [-8.98, 1.49, 23.01], [-10.98, 6.45, 23.9], [-10.98, 11.2, 24.12], [-8.98, 9.39, 24.9], [-10.81, 3.61, 25.85], [-8.86, 5.47, 26.69], [-8.89, 0.6, 26.95], [-10.91, 7.34, 27.78], [-10.89, 2.13, 28.0], [-8.85, 9.81, 28.9], [-8.88, 4.39, 29.08], [-10.92, 11.04, 30.17], [-10.92, 6.38, 30.18], [-8.89, 8.04, 30.97], [-1.3, 6.72, 56.25], [-9.01, 8.44, 56.08], [-11.53, 10.83, 56.08], [-10.27, 0.91, 54.47], [-1.29, 9.64, 54.43], [-11.77, 8.17, 52.83], [-8.77, 11.11, 52.83], [-1.29, 0.91, 51.24], [-10.27, 9.63, 51.24], [-8.77, 8.18, 49.64], [-11.77, 11.09, 49.64], [-10.27, 6.72, 48.03], [-1.29, 9.63, 48.03], [-11.77, 8.18, 46.43], [-8.77, 11.09, 46.43], [-1.29, 6.72, 44.83], [-10.27, 9.63, 44.83], [-8.77, 8.18, 43.23], [-11.77, 11.09, 43.23], [-10.27, 0.91, 41.63], [-1.29, 9.63, 41.63], [-11.77, 8.18, 40.03], [-8.77, 11.09, 40.03], [-1.29, 6.72, 38.42], [-10.27, 9.63, 38.42], [-8.71, 8.26, 36.89], [-11.8, 11.06, 36.85], [-10.07, 6.73, 35.28], [-7.39, 9.83, 35.21], [-11.78, 7.98, 33.8], [-8.61, 11.46, 33.55], [-10.33, 9.78, 32.75], [-1.3, 0.91, 56.25], [-9.01, 2.62, 56.08], [-11.53, 5.02, 56.08], [-10.27, 6.73, 54.47], [-1.29, 3.82, 54.43], [-11.77, 2.35, 52.83], [-8.77, 5.29, 52.83], [-1.29, 6.72, 51.24], [-10.27, 3.82, 51.24], [-8.77, 2.36, 49.64], [-11.77, 5.27, 49.64], [-10.27, 0.91, 48.03], [-1.29, 3.82, 48.03], [-11.77, 2.36, 46.43], [-8.77, 5.27, 46.43], [-1.29, 0.91, 44.83], [-10.27, 3.82, 44.83], [-8.77, 2.36, 43.23], [-11.77, 5.27, 43.23], [-10.27, 6.72, 41.63], [-1.29, 3.82, 41.63], [-11.77, 2.36, 40.03], [-8.77, 5.27, 40.03], [-1.29, 0.91, 38.42], [-10.27, 3.82, 38.42], [-8.83, 2.32, 36.81], [-11.72, 5.28, 36.81], [-10.38, 0.86, 35.19], [-7.27, 3.66, 35.15], [-0.16, 2.1, 33.53], [-8.54, 5.37, 33.52], [-10.34, 3.72, 33.33], [-7.28, 6.72, 56.25], [-3.02, 8.44, 56.08], [-5.54, 10.83, 56.08], [-4.28, 0.91, 54.47], [-7.28, 9.64, 54.43], [-5.78, 8.17, 52.83], [-2.79, 11.11, 52.83], [-7.28, 0.91, 51.24], [-4.28, 9.63, 51.24], [-2.79, 8.18, 49.64], [-5.78, 11.09, 49.64], [-4.28, 6.72, 48.03], [-7.28, 9.63, 48.03], [-5.78, 8.18, 46.43], [-2.79, 11.09, 46.43], [-7.28, 6.72, 44.83], [-4.28, 9.63, 44.83], [-2.79, 8.18, 43.23], [-5.78, 11.09, 43.23], [-4.28, 0.91, 41.63], [-7.28, 9.63, 41.63], [-5.78, 8.18, 40.03], [-2.79, 11.09, 40.03], [-7.28, 6.72, 38.42], [-4.28, 9.63, 38.42], [-2.8, 8.17, 36.86], [-5.76, 11.12, 36.84], [-4.37, 6.74, 35.32], [-1.3, 9.6, 35.22], [-6.22, 7.91, 33.86], [-2.62, 11.15, 33.56], [-4.38, 9.44, 33.1], [-7.28, 0.91, 56.25], [-3.02, 2.62, 56.08], [-5.54, 5.02, 56.08], [-4.28, 6.73, 54.47], [-7.28, 3.82, 54.43], [-5.78, 2.35, 52.83], [-2.79, 5.29, 52.83], [-7.28, 6.72, 51.24], [-4.28, 3.82, 51.24], [-2.79, 2.36, 49.64], [-5.78, 5.27, 49.64], [-4.28, 0.91, 48.03], [-7.28, 3.82, 48.03], [-5.78, 2.36, 46.43], [-2.79, 5.27, 46.43], [-7.28, 0.91, 44.83], [-4.28, 3.82, 44.83], [-2.79, 2.36, 43.23], [-5.78, 5.27, 43.23], [-4.28, 6.72, 41.63], [-7.28, 3.82, 41.63], [-5.78, 2.36, 40.03], [-2.79, 5.27, 40.03], [-7.28, 0.91, 38.42], [-4.28, 3.82, 38.42], [-2.78, 2.39, 36.8], [-5.84, 5.17, 36.83], [-4.22, 0.84, 35.18], [-1.29, 3.88, 35.19], [-5.92, 2.07, 33.49], [-2.59, 5.63, 33.57], [-4.26, 3.85, 33.37]], "relaxed_positions_A": [[-6.99, 2.22, 7.75], [-5.0, 0.53, 8.63], [-5.0, 5.28, 8.57], [-6.99, 10.08, 9.75], [-6.99, 4.04, 9.81], [-4.99, 7.88, 10.73], [-4.99, 1.49, 11.0], [-6.99, 6.42, 11.83], [-6.99, 11.21, 12.08], [-4.99, 9.39, 12.9], [-6.99, 3.57, 13.86], [-4.99, 5.38, 14.64], [-4.99, 0.63, 14.85], [-6.99, 7.3, 15.74], [-6.99, 2.0, 16.02], [-4.99, 9.64, 16.74], [-4.99, 4.33, 17.02], [-6.99, 11.0, 17.91], [-6.99, 6.26, 18.12], [-4.99, 8.07, 18.9], [-6.99, 2.25, 19.85], [-4.99, 0.44, 20.63], [-4.99, 5.18, 20.84], [-6.99, 10.15, 21.73], [-6.99, 3.82, 22.01], [-4.99, 7.81, 22.73], [-4.99, 1.49, 23.01], [-6.99, 6.45, 23.9], [-6.99, 11.2, 24.12], [-4.99, 9.39, 24.9], [-6.95, 3.59, 25.87], [-4.89, 5.41, 26.64], [-4.93, 0.72, 26.82], [-6.91, 7.31, 27.8], [-6.92, 2.05, 28.03], [-4.91, 9.91, 28.61], [-4.93, 4.32, 29.01], [-6.82, 11.04, 30.08], [-6.86, 6.24, 30.15], [-4.8, 8.11, 30.67], [-3.0, 2.22, 7.75], [-1.01, 0.53, 8.63], [-1.0, 5.28, 8.57], [-2.99, 10.08, 9.75], [-3.0, 4.04, 9.81], [-1.0, 7.88, 10.73], [-1.0, 1.49, 11.0], [-3.0, 6.42, 11.83], [-3.0, 11.21, 12.08], [-1.0, 9.39, 12.9], [-2.99, 3.57, 13.86], [-1.0, 5.38, 14.64], [-1.0, 0.63, 14.85], [-2.99, 7.3, 15.74], [-2.99, 2.0, 16.02], [-1.0, 9.64, 16.74], [-1.0, 4.33, 17.02], [-2.99, 11.0, 17.91], [-2.99, 6.26, 18.12], [-1.0, 8.07, 18.9], [-2.99, 2.25, 19.85], [-1.0, 0.44, 20.63], [-1.0, 5.18, 20.84], [-2.99, 10.15, 21.73], [-2.99, 3.82, 22.01], [-1.0, 7.81, 22.73], [-1.0, 1.49, 23.01], [-2.99, 6.45, 23.9], [-2.99, 11.2, 24.12], [-1.0, 9.39, 24.9], [-2.92, 3.61, 25.83], [-0.9, 5.43, 26.64], [-0.89, 0.7, 26.84], [-2.88, 7.28, 27.61], [-2.89, 2.06, 28.01], [-0.91, 9.8, 28.73], [-0.88, 4.28, 28.97], [-2.93, 11.11, 29.9], [-2.86, 6.34, 30.05], [-1.01, 8.15, 30.82], [-10.98, 2.22, 7.75], [-8.99, 0.53, 8.63], [-8.99, 5.28, 8.57], [-10.98, 10.08, 9.75], [-10.98, 4.04, 9.81], [-8.99, 7.88, 10.73], [-8.98, 1.49, 11.0], [-10.98, 6.42, 11.83], [-10.98, 11.21, 12.08], [-8.98, 9.39, 12.9], [-10.98, 3.57, 13.86], [-8.98, 5.38, 14.64], [-8.98, 0.63, 14.85], [-10.98, 7.3, 15.74], [-10.98, 2.0, 16.02], [-8.98, 9.64, 16.74], [-8.98, 4.33, 17.02], [-10.98, 11.0, 17.91], [-10.98, 6.26, 18.12], [-8.98, 8.07, 18.9], [-10.98, 2.25, 19.85], [-8.98, 0.44, 20.63], [-8.98, 5.18, 20.84], [-10.98, 10.15, 21.73], [-10.98, 3.82, 22.01], [-8.98, 7.81, 22.73], [-8.98, 1.49, 23.01], [-10.98, 6.45, 23.9], [-10.98, 11.2, 24.12], [-8.98, 9.39, 24.9], [-10.82, 3.59, 25.84], [-8.87, 5.45, 26.7], [-8.9, 0.6, 26.93], [-10.9, 7.33, 27.79], [-10.9, 2.11, 27.99], [-8.86, 9.82, 28.88], [-8.89, 4.39, 29.08], [-10.92, 11.03, 30.15], [-10.92, 6.4, 30.2], [-8.87, 8.05, 30.96], [-1.31, 6.71, 56.25], [-9.03, 8.43, 56.08], [-11.55, 10.82, 56.08], [-10.29, 0.9, 54.46], [-1.3, 9.63, 54.43], [-11.79, 8.16, 52.83], [-8.79, 11.1, 52.83], [-1.31, 0.9, 51.24], [-10.29, 9.62, 51.24], [-8.79, 8.17, 49.64], [-11.78, 11.08, 49.64], [-10.29, 6.72, 48.03], [-1.31, 9.62, 48.03], [-11.78, 8.17, 46.43], [-8.79, 11.08, 46.43], [-1.31, 6.72, 44.83], [-10.29, 9.62, 44.83], [-8.79, 8.17, 43.23], [-11.78, 11.08, 43.23], [-10.29, 0.9, 41.63], [-1.31, 9.62, 41.63], [-11.78, 8.17, 40.02], [-8.79, 11.08, 40.02], [-1.31, 6.72, 38.42], [-10.29, 9.62, 38.42], [-8.72, 8.26, 36.88], [-11.81, 11.06, 36.84], [-10.05, 6.71, 35.28], [-7.41, 9.84, 35.21], [-11.79, 7.95, 33.78], [-8.63, 11.47, 33.53], [-10.33, 9.77, 32.78], [-1.31, 0.9, 56.25], [-9.03, 2.61, 56.08], [-11.55, 5.01, 56.08], [-10.29, 6.72, 54.46], [-1.3, 3.81, 54.43], [-11.79, 2.34, 52.83], [-8.79, 5.28, 52.83], [-1.31, 6.72, 51.24], [-10.29, 3.81, 51.24], [-8.79, 2.35, 49.64], [-11.78, 5.26, 49.64], [-10.29, 0.9, 48.03], [-1.31, 3.81, 48.03], [-11.78, 2.35, 46.43], [-8.79, 5.26, 46.43], [-1.31, 0.9, 44.83], [-10.29, 3.81, 44.83], [-8.79, 2.35, 43.23], [-11.78, 5.26, 43.23], [-10.29, 6.72, 41.63], [-1.31, 3.81, 41.63], [-11.78, 2.35, 40.02], [-8.79, 5.26, 40.02], [-1.31, 0.9, 38.42], [-10.29, 3.81, 38.42], [-8.84, 2.32, 36.79], [-11.72, 5.28, 36.8], [-10.4, 0.88, 35.18], [-7.27, 3.65, 35.15], [-0.18, 2.11, 33.5], [-8.53, 5.37, 33.49], [-10.33, 3.72, 33.3], [-7.3, 6.71, 56.25], [-3.04, 8.43, 56.08], [-5.56, 10.82, 56.08], [-4.3, 0.9, 54.46], [-7.29, 9.63, 54.43], [-5.8, 8.16, 52.83], [-2.8, 11.1, 52.83], [-7.29, 0.9, 51.24], [-4.3, 9.62, 51.24], [-2.8, 8.17, 49.64], [-5.8, 11.08, 49.64], [-4.3, 6.72, 48.03], [-7.29, 9.62, 48.03], [-5.8, 8.17, 46.43], [-2.8, 11.08, 46.43], [-7.29, 6.72, 44.83], [-4.3, 9.62, 44.83], [-2.8, 8.17, 43.23], [-5.8, 11.08, 43.23], [-4.3, 0.9, 41.63], [-7.29, 9.62, 41.63], [-5.8, 8.17, 40.02], [-2.8, 11.08, 40.02], [-7.29, 6.72, 38.42], [-4.3, 9.62, 38.42], [-2.81, 8.16, 36.85], [-5.76, 11.12, 36.82], [-4.38, 6.74, 35.32], [-1.3, 9.58, 35.22], [-6.23, 7.91, 33.84], [-2.61, 11.16, 33.54], [-4.39, 9.46, 33.17], [-7.3, 0.9, 56.25], [-3.04, 2.61, 56.08], [-5.56, 5.01, 56.08], [-4.3, 6.72, 54.46], [-7.29, 3.81, 54.43], [-5.8, 2.34, 52.83], [-2.8, 5.28, 52.83], [-7.29, 6.72, 51.24], [-4.3, 3.81, 51.24], [-2.8, 2.35, 49.64], [-5.8, 5.26, 49.64], [-4.3, 0.9, 48.03], [-7.29, 3.81, 48.03], [-5.8, 2.35, 46.43], [-2.8, 5.26, 46.43], [-7.29, 0.9, 44.83], [-4.3, 3.81, 44.83], [-2.8, 2.35, 43.23], [-5.8, 5.26, 43.23], [-4.3, 6.72, 41.63], [-7.29, 3.81, 41.63], [-5.8, 2.35, 40.02], [-2.8, 5.26, 40.02], [-7.29, 0.9, 38.42], [-4.3, 3.81, 38.42], [-2.79, 2.4, 36.79], [-5.85, 5.16, 36.82], [-4.22, 0.85, 35.18], [-1.28, 3.88, 35.19], [-5.93, 2.07, 33.46], [-2.59, 5.65, 33.56], [-4.25, 3.85, 33.35]], "largest_force_eV_per_A": 0.036}, "notes_on_the_results": {"warnings": ["CdSe's bare levels, and so the dipole, are those of its partly filled plane, and may be far from a real surface's. So may the line-up, where the crystals hardly bond.", "The joined cell has rearranged, moving an atom of Cd in CdSe by 1.3 Å, and another search could end elsewhere.", "Alone, the slab of CdSe has rearranged, moving an atom of Cd by 1.4 Å, much as in the joined cell. Its bare levels are that slab's, and the work is measured against it."]}, "run_times": ["structure search with the learned potential PET-MAD and D3 (248 atoms): 516 s on 16 vCPUs (AMD EPYC).", "r²SCAN+rVV10 potentials and edges of a bulk crystal in our DFT code, 2 runs (2 to 20 atoms): 6 to 27 s each on 16 vCPUs (AMD EPYC, Intel Xeon).", "HSE06 band edges of a bulk crystal in our DFT code, 2 runs (2 to 20 atoms): 11 to 43 s each on 16 vCPUs (AMD EPYC, Intel Xeon).", "r²SCAN+rVV10 relaxation of a slab in our DFT code, 2 runs (248 atoms): 405 to 712 s each on 60 vCPUs (AMD EPYC, Intel Xeon).", "r²SCAN+rVV10 single point of a slab in our DFT code, 2 runs (248 atoms): 236 to 285 s each on 60 vCPUs (AMD EPYC, Intel Xeon).", "r²SCAN+rVV10 relaxation of a slab in our DFT code, 3 runs (120 to 128 atoms): 269 to 418 s each on 16 vCPUs (AMD EPYC, Intel Xeon).", "r²SCAN+rVV10 single point of a slab in our DFT code, 3 runs (120 to 128 atoms): 122 to 245 s each on 16 vCPUs (AMD EPYC).", "r²SCAN+rVV10 relaxation of a slab in our DFT code, with no result as it stopped with an error, 4 runs: 348 to 675 s each on 16 vCPUs (AMD EPYC, Intel Xeon).", "r²SCAN+rVV10 single point of a slab in our DFT code, with no result as it stopped with an error, 4 runs: 252 to 693 s each on 16 vCPUs (AMD EPYC)."]}